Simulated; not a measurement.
{"material": "R-3m LiPb(01-12) on P31c Si₃N₄(10-10)", "family": "metals on semiconductors and insulators", "design": {"substrate": "Si3N4 P31c", "film": "LiPb", "fit": 1}, "method": "Our DFT code. r²SCAN+rVV10 with PAW at 480 eV and a dipole correction, on two stoichiometric slabs that meet at one interface, in vacuum. A metal's slab is about 12 Å thick, and another's about 18 to 22 Å, or less in the densest crystals. The learned potential PET-MAD, with D3, thins the strained film, relaxes each slab's far face, and searches the placings of a few stored endings. It moves a magnetic metal, and some other magnets, only as a whole, and those thin as a usual metal does. For up to three pairs of endings, DFT then relaxes up to 6 Å on each side of the interface, with the rest of the film rigid, and the same atoms of each slab alone. The values are those of the pair with the highest work of separation less the cost of its two cuts, which is the potential's less what the bare slabs gain in DFT. Band edges are the unstrained bulk crystals' in HSE06, plus spin–orbit shifts from r²SCAN in VASP where an element is as heavy as Cu (in a magnet, only with Se, Br, Te or I). They are lined up by the atoms' potentials in each slab's middle, and followed to the interface along any field there. Where a metal's carriers enter r²SCAN's own bands, they are read just behind the relaxed atoms. The crystals were relaxed once beforehand in VASP's r²SCAN+rVV10, and PET-MAD ranked their faces.", "check_against_measurements": {"summary": "The barriers were compared with published measurements on 249 pairs, whatever face was measured and with a pair's two barriers related by its measured gap, and were 0.45 eV off for electrons and 0.53 for holes (root mean square), with the largest misses on wide gaps. Their differences between two substrates under one metal beat predicting none, though for electrons only narrowly without the gaps of over 5 eV, but those between two metals on one substrate didn't: they were 0.44 eV off against 0.38, though 70% of those measured at 0.2 eV or more had the right sign. The works were compared with those of 62 pairs, mostly from liquid drops on ceramics or glass and then raised by 28% (the median by which the solid metals' calculated surface energies exceed their liquids' measured surface tensions), and were 0.76 J/m² too high on average, most of all on nitrides, SiC and diamond, and their differences were worse than predicting none (1.04 against 0.54 J/m²). The dipole is unchecked. Where two metals' barriers were calculated to differ by 0.65 eV or more, the measured difference was typically a third of that, so a ranking of metals is the calculation's, and may not hold in real contacts. The 25 electron barriers that were calculated at 0.6 eV or less, with 1.5 eV or more for holes, were 0.5 eV too low on average. About a fifth of the library was added after this comparison: most of its magnets, ordered alloys and semimetals, every crystal of over 24 atoms, and those with Pr, Nd or a noble gas. Eleven electron barriers with those metals, seven of them Cr's, were then 0.77 eV off, or 0.43 without Cr on BN, which was 2.2 eV too low. Three more were stopped unfinished.", "properties": {"electron barrier": {"bar": "missed, with an error in a change of substrate of 0.63 eV, against a bar of 0.40 and 1.31 for predicting no change", "least_change_taken_as_resolved": "0.65 eV"}, "hole barrier": {"bar": "missed, with an error in a change of substrate of 0.80 eV, against a bar of 0.40 and 1.71 for predicting no change", "least_change_taken_as_resolved": "0.8 eV"}}, "failed": {"a barrier's change between two metals on one substrate": "an error of 0.44 eV, against a bar of 0.40 and 0.38 for predicting no change", "work of separation": "an error in a change of 1.04 J/m², against a bar of 0.45 and 0.54 for predicting no change"}}, "known_limit": "Against measurements of liquid metals on crystals with a gap, this method's works of separation did worse than predicting no change. They are those of ideal, clean faces, and can be many times the measured ones, above all on diamond, SiC and nitrides.", "no_result": "In the learned potential PET-MAD the two crystals' atoms mix at once, so the search found no abrupt interface.", "run_times": ["a step, with no result: 2,323 s on 16 vCPUs (AMD EPYC).", "HSE06 band edges of a bulk crystal in our DFT code (28 atoms): 12 s on 16 vCPUs (AMD EPYC).", "r²SCAN+rVV10 potentials and edges of a bulk crystal in our DFT code (28 atoms): 8 s on 16 vCPUs (AMD EPYC)."]}